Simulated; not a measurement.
{"series": "Adsorption of the methylchlorosilanes on GaN(0001), with OH on three in four of the top Ga atoms and H₂O on the rest", "what_changes": "the number of Cl", "about": "These values are gathered from the members' own records, and the series may have further members that aren't given here. A pair of members is compared in the methods that have both. The methods disagree on it if two put it in opposite orders, each by more than any stated margin, and it's otherwise too close to tell if one is within that margin. Signs are counted likewise. A percentage is null where the mean size is within the margin. Agreement between methods doesn't show that they're right.", "quantities": [{"quantity": "adsorption energy, in eV", "methods_and_checks": ["Plane-wave PAW DFT, with one adsorbate in a periodic slab's cell. A learned potential proposed the poses, r²SCAN+rVV10 relaxed the best, and the other functionals took its lowest structure, which they relaxed again on metals and left as it was elsewhere, so another form may be lower in them. Each value is for the lowest structure found in which the adsorbate stays whole, counted from the clean slab and the free adsorbate, and is negative for binding. A member that reacted in every start, or in effect in its lowest structure, is missing. Reactions weren't searched for and no barrier was calculated, so a member with no remark on a lower product may be only metastable too. Members can also differ in their cell, as each one's coverage shows, and unlike surfaces in their slab's thickness and in how fully they're ended."], "members": [{"member": "SiMe4", "note": "1.0 per nm²; no bond to the surface; counted from a metastable form of the clean slab; its class is unchecked against measurements", "r²SCAN+rVV10": -0.38, "rev-vdW-DF2": -0.33, "RPBE-D3": -0.36, "HSE06-D3": -0.42, "ωB97M-V": -0.39}, {"member": "SiMe3Cl", "note": "1.0 per nm²; hydrogen-bonded; counted from a metastable form of the clean slab; the search also met a lower product of a reaction, at -1.34 eV in r²SCAN+rVV10; its class is unchecked against measurements", "r²SCAN+rVV10": -0.45, "rev-vdW-DF2": -0.39, "RPBE-D3": -0.41, "HSE06-D3": -0.48, "ωB97M-V": -0.46}, {"member": "SiCl4", "note": "1.0 per nm²; Si bonded to the surface's O at 1.60 Å, hydrogen-bonded, with 1 Si–Cl bond much stretched, with 3 O–H bonds of the slab opened; counted from a metastable form of the clean slab; the search also met a lower product of a reaction, at -1.69 eV in r²SCAN+rVV10; its class is unchecked against measurements; its own record has a doubt", "r²SCAN+rVV10": -0.76, "rev-vdW-DF2": -0.61, "RPBE-D3": -0.23, "HSE06-D3": -0.93, "ωB97M-V": -0.56}], "agreement": {"margin": 0.05, "all methods": {"on_each_member's_sign": {"agree": 3, "disagree": 0}, "on_each_pair's_order": {"agree": 0, "disagree": 2, "too_close_to_tell": 1}}, "rev-vdW-DF2 against r²SCAN+rVV10": {"on_each_member's_sign": {"agree": 3, "disagree": 0}, "on_each_pair's_order": {"agree": 3, "disagree": 0}, "mean_difference": 0.0867, "mean_absolute_difference_as_percent_of_the_mean_size": 16.4, "mean_absolute_difference_in_changes_between_members_as_percent_of_their_mean_size": 26.3}, "RPBE-D3 against r²SCAN+rVV10": {"on_each_member's_sign": {"agree": 3, "disagree": 0}, "on_each_pair's_order": {"agree": 0, "disagree": 2, "too_close_to_tell": 1}, "mean_difference": 0.197, "mean_absolute_difference_as_percent_of_the_mean_size": 37.1, "mean_absolute_difference_in_changes_between_members_as_percent_of_their_mean_size": 134.2}, "HSE06-D3 against r²SCAN+rVV10": {"on_each_member's_sign": {"agree": 3, "disagree": 0}, "on_each_pair's_order": {"agree": 3, "disagree": 0}, "mean_difference": -0.08, "mean_absolute_difference_as_percent_of_the_mean_size": 15.1, "mean_absolute_difference_in_changes_between_members_as_percent_of_their_mean_size": 36.8}, "ωB97M-V against r²SCAN+rVV10": {"on_each_member's_sign": {"agree": 3, "disagree": 0}, "on_each_pair's_order": {"agree": 3, "disagree": 0}, "mean_difference": 0.06, "mean_absolute_difference_as_percent_of_the_mean_size": 13.8, "mean_absolute_difference_in_changes_between_members_as_percent_of_their_mean_size": 55.3}}}]}